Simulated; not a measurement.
{"formula": "HfPd6Ga", "space_group": "P4/mmm", "property": "plasma frequency and Fermi velocity", "method": {"name": "r²SCAN", "program": "The DFT code and BoltzTraP2 26.3.1", "known_error": "In our tests on 28 metals, its plasma frequencies missed the measured ones by 13% in the median and were mostly too high, most of all in the magnets Fe and FeSn, at 1.7 and 2.6 times the measured."}, "notes": ["BoltzTraP2 interpolated the bands from 1014 irreducible k-points. The sums over the Fermi surface are at 300 K, without spin–orbit coupling. The plasma frequency is Drude's, unscreened. All electrons are taken to have one mean free path λ, which isn't calculated. Correlations that make electrons heavier are left out."], "caution": "The crystal's structure or ground state is in some doubt; see the notes after the results.", "structure": {"cell": {"a": 3.958, "c": 7.783}, "sites": [["Hf", "1a", 0, 0, 0], ["Pd", "1c", 0.5, 0.5, 0], ["Pd", "1d", 0.5, 0.5, 0.5], ["Pd", "4i", 0, 0.5, 0.2546], ["Ga", "1b", 0, 0, 0.5]], "relaxed_in": "r²SCAN", "starting_structure": "a guess, made by putting other elements into another crystal's structure, and relaxing or resizing it with learned potentials"}, "values": {"plasma_frequency_eV": 3.64, "rms_fermi_velocity_1e5_m_per_s": 4.86, "resistivity_times_mean_free_path_1e-16_ohm_m2": 21.7, "lowest_plasma_frequency_eV": 3.4, "highest_plasma_frequency_eV": 3.75, "resistivity_times_mean_free_path_along_best_axis_1e-16_ohm_m2": 21.6, "resistivity_times_mean_free_path_along_worst_axis_1e-16_ohm_m2": 22.0}, "ground_state": {"method": "r²SCAN", "program": "dft", "energy_above_hull_meV_per_atom": 1, "magnetic_order": "none"}, "notes_on_the_results": {"notes": ["The plasma frequency is 3.75 eV in the ab plane and 3.40 along c, with a root mean square of 3.64. On their own k-mesh, these sums have 0.33 states per eV and atom at the Fermi level.", "The resistivity times λ is 21.6 × 10⁻¹⁶ Ω m² in the ab plane and 22.0 along c, with a harmonic mean of 21.7.", "The remaining notes are on the crystal's structure and ground state.", "Learned potentials relaxed some other structures of this formula and put them higher, and DFT didn't calculate them, so one may still be lower."]}, "run_times": {"this_property": ["r²SCAN single point with band energies, 2 runs (8 atoms, 384 k-points): 18 s (bands at 72 k-points) and 24 s (bands at 168 k-points) on 4 vCPUs (AMD EPYC).", "r²SCAN single point with band energies, 5 runs (8 atoms, 384 k-points): from 12 s (bands at 320 k-points) to 18 s (bands at 1,014 k-points) on 16 vCPUs (AMD EPYC), summing to 72 s.", "BoltzTraP2, band interpolation and Boltzmann transport, 4 runs (8 atoms, 7 bands): from 6 s (72 irreducible k-points) to 13 s (1,014 irreducible k-points) on 4 vCPUs, summing to 41 s.", "Together these used 25 vCPU-minutes."]}}